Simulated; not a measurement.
{"formula": "LaNiAgP2", "space_group": "P4/nmm", "property": "orbital make-up of the electronic states", "method": {"name": "r²SCAN, with Löwdin's projections of the states", "program": "our DFT code", "known_error": "In our tests on 61 crystals, our DFT code and VASP agreed within 0.05 eV on a centre and 1 point on a share nine times in ten, but another choice of orbitals often changes a share by 10 to 60% of itself, and typically moves a centre by 0.1 eV, or by 0.3 for an early metal's d and 0.7 for a metal's p."}, "notes": ["Our DFT code projects the states on free atoms' orbitals, made orthogonal by Löwdin's method, and our own script averages over energy, so counts and shares are approximate.", "A shell's centre is the mean energy of the middle 80% of its filled states, over all its element's atoms, and its marks are the means around their 10% and 90% points. Its count includes its share of the bonds, so a formally empty shell has one too.", "Energies are from the Fermi level, and states are counted down to −12 eV, or −17 for La 5d and P 3p. A shell may have gaps between its marks, so its centre is a mean and needn't be a level. Weight in a distant band can pull a mark far out, and the centre too.", "Densities of states are of both spins, and are converged to about 5%, except beside narrow peaks and in dips. Those at the Fermi level are averaged over about 0.1 eV, so beside a steep edge they take in its tail.", "The rest of the states lies in shells that aren't named, such as most elements' outer s, or in no orbital, as between the atoms. Most metals' empty p shells aren't projected on, so their neighbours' counts and shares take in part of that weight.", "The d shell of La is wide enough to take in part of the neighbours' states, so its weight in the filled states and at the Fermi level can be too high.", "The f shell of La is empty in the free atom, so its count is mixed in from other states, and its weight in the filled states and at the Fermi level depends much on the projection."], "values": {"filled_shells": {"La 5d": {"electrons_per_atom": 2.2, "centre_eV": null, "lower_mark_eV": null, "upper_mark_eV": -1.2}, "La 4f": {"electrons_per_atom": 0.2, "centre_eV": -2.17, "lower_mark_eV": -6.2, "upper_mark_eV": -0.3}, "Ni 3d": {"electrons_per_atom": 8.8, "centre_eV": -2.69, "lower_mark_eV": -4.7, "upper_mark_eV": -1.3}, "Ag 4d": {"electrons_per_atom": 9.8, "centre_eV": -5.33, "lower_mark_eV": -6.3, "upper_mark_eV": -3.6}, "P 3p": {"electrons_per_atom": 3.8, "centre_eV": -3.93, "lower_mark_eV": -6.5, "upper_mark_eV": -1.2}}, "states_at_the_fermi_level_per_eV_per_atom": 0.27, "mean_states_per_eV_per_atom_in_ranges_from_the_fermi_level": {"−1.5 to 0 eV": 0.36, "−0.3 to 0 eV": 0.25, "0 to 0.3 eV": 0.32, "0 to 1.5 eV": 0.37}, "shares_at_the_fermi_level_percent": {"Ni 3d": 40, "P 3p": 33, "La 5d": 8, "La 4f": 6, "Ag 4d": 2, "the rest": 11}, "states_at_the_fermi_level_per_eV_per_atom_of_its_element": {"La 5d": 0.11, "La 4f": 0.078, "Ni 3d": 0.53, "Ag 4d": 0.028, "P 3p": 0.22}}, "structure": {"origin_choice": 2, "cell": {"a": 4.211, "c": 9.892}, "sites": [["La", "2c", 0.25, 0.25, 0.2713], ["Ni", "2c", 0.25, 0.25, 0.5944], ["Ag", "2a", 0.75, 0.25, 0], ["P", "2b", 0.75, 0.25, 0.5], ["P", "2c", 0.25, 0.25, 0.8317]], "relaxed_in": "r²SCAN", "starting_structure": "a guess, made by putting other elements into another crystal's structure, and relaxing or resizing it with learned potentials"}, "ground_state": {"method": "r²SCAN", "program": "our DFT code", "energy_above_hull_meV_per_atom": 12, "magnetic_order": "none"}, "notes_on_the_results": {"notes": ["Part of La 5d lies far down, among the s bands, which pull its lower mark down to −10.2 eV, and can pull its centre too, which comes out at −3.86 eV, so neither is given as a value.", "Within 1.5 eV of the Fermi level the density of states, per eV and atom and averaged over about 0.1 eV, is highest (0.71) at the upper end of that range. Within 1.5 eV of the Fermi level it is lowest (0.20) at +0.60 eV."]}, "run_times": {"this_property": ["Our DFT code, r²SCAN single point with density of states (10 atoms, 324 k-points, 1,792-point k-mesh for the density of states): 20 s on 16 vCPUs (AMD EPYC)."]}}